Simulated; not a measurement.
{"material": "Fd-3m Lu₂Ti₂O₇(100) on P2/c ScNbO₄(010)", "family": "junctions of semiconductors and insulators", "design": {"substrate": "ScNbO4", "film": "Lu2Ti2O7", "fit": 1}, "method": "One abrupt interface between two stoichiometric slabs in vacuum, at 0 K, with the film strained to the substrate. Indices are on the axes of each space group's standard setting. Each crystal was relaxed beforehand in r²SCAN+rVV10 in VASP. The learned potential PET-MAD ranked its faces and endings, and with D3 chose the arrangement, and but for magnetic metals and some other magnets set the film's thinning and inner displacements and each slab's far face, which DFT holds as they are. r²SCAN+rVV10 in our DFT code (PAW, 480 eV, dipole correction) relaxed up to 6 Å on each side of the interface, and the same atoms of each slab alone, for up to three pairs of endings. The values are those of the pair with the highest work of separation less the cost of its two cuts, which is the potential's less what the bare slabs gain in DFT. Band edges are those of the unstrained bulk crystals in HSE06, plus any spin–orbit shift from r²SCAN in VASP, lined up by the atoms' potentials in each slab's middle, and followed to the interface along any field there.", "check_against_measurements": {"summary": "The valence offsets were compared with published measurements on 103 pairs, whatever face was measured, and the conduction offsets on 40, many of them derived from measured gaps. They were 0.91 and 0.93 eV off (root mean square). Half of the valence offsets were within 0.38 eV, but 19 missed by over 1 eV, and the worst by 3.9 eV. Sorted afterwards, those with a face that is said to be made neutral by a partly filled plane, or with a warning of a field, did no better than predicting no change, and those with a gap of over 6 eV were about 1.2 eV off. The work and the dipole are unchecked. About a fifth of the library was added after this comparison: most of its magnets, ordered alloys and semimetals, every crystal of over 24 atoms, and those with Pr, Nd or a noble gas.", "properties": {"valence offset": {"bar": "missed, with a mean error in a change of 0.92 eV, against a bar of 0.35 and 1.76 for predicting no change", "least_change_taken_as_resolved": "0.95 eV"}, "conduction offset": {"bar": "missed, with a mean error in a change of 0.70 eV, against a bar of 0.35 and 1.42 for predicting no change", "least_change_taken_as_resolved": "0.95 eV"}}}, "known_limit": "Where our DFT code holds a lanthanide's 4f shell in the core, it uses pslibrary's PAW files with an added f projector. That projector was set by agreement with VASP, so a repeat in VASP isn't wholly independent.", "warnings": ["The 4f electrons of Lu are held in the core, as for a trivalent atom, by pslibrary's PAW files with an added f projector that was set by agreement with VASP.", "Nothing tests how far the two crystals would react in time, or whether this interface could be grown. Other faces, endings or oxygen contents can give very different values."], "caution": "Some of these results are doubtful; see the notes after them.", "substrate": {"formula": "ScNbO4", "space_group": "P2/c", "lattice_lengths_A": [4.818, 5.673, 5.089], "face": "(010)", "cells_in_the_ending": 1, "outer_planes_before_relaxing": "O₂, Sc at 0.4 Å, Nb at 1.2 Å, O₂ at 1.6 Å", "on_the_relaxed_bare_face": "each element's outermost atom lies at a depth of 0.0 Å for O, 0.6 Å for Sc and 1.1 Å for Nb", "hse06_gap_eV": 5.14, "r2scan_rvv10_gap_without_spin_orbit_coupling_eV": 4.0, "spin_orbit_coupling_included": true, "bare_ionisation_energy_eV": 8.06, "bare_electron_affinity_eV": 2.92}, "film": {"formula": "Lu2Ti2O7", "space_group": "Fd-3m", "lattice_lengths_A": [9.937, 9.937, 9.937], "face": "(100)", "cells_in_the_ending": 1, "outer_planes_before_relaxing": "O₂, LuTi at 1.2 Å, O at 2.1 Å, O₃ at 2.5 Å (the cut goes through a plane of O₅, and leaves it partly filled, with O₂)", "on_the_relaxed_bare_face": "each element's outermost atom lies at a depth of 0.0 Å for O, 0.9 Å for Ti and 1.0 Å for Lu", "note": "The lattice lengths are the unstrained crystal's, and the bare levels the strained film's.", "hse06_gap_eV": 4.27, "r2scan_rvv10_gap_without_spin_orbit_coupling_eV": 3.05, "spin_orbit_coupling_included": true, "bare_ionisation_energy_eV": 9.05, "bare_electron_affinity_eV": 4.78}, "fit": "1 cell of Lu₂Ti₂O₇(100) on 2 of ScNbO₄(010), with [01-1] along [101], in 49.0 Å² and 184 atoms; the film is strained by +2.6% and −3.2% in the plane and +0.4% along its normal", "values": {"valence_offset_eV": -0.73, "conduction_offset_eV": -1.59, "work_of_separation_J_per_m2": 1.54, "shortest_distance_across_A": 2.06, "interface_dipole_eV": 0.27, "alignment": "staggered (type II), with the lower conduction edge in Lu₂Ti₂O₇ and the higher valence edge in ScNbO₄"}, "standard_errors": {}, "definitions": {"valence_offset_eV": "The film's valence edge less the substrate's.", "conduction_offset_eV": "The film's conduction edge less the substrate's.", "work_of_separation_J_per_m2": "The energy to part the interface into two relaxed slabs, with the film still strained.", "shortest_distance_across_A": "The shortest distance between an atom of the substrate and one of the film.", "interface_dipole_eV": "How far joining raises the film's levels against the substrate's, from where a common vacuum level puts them."}, "search": ["the learned potential PET-MAD, with D3's dispersion, relaxed 32 placings of 2 pairs of endings, and has a work of separation of 1.60 J/m² for this one", "ScNbO₄ ends, before relaxing and in one cell of its face, in O₂, Sc at 0.4 Å, Nb at 1.2 Å, O₂ at 1.6 Å", "Lu₂Ti₂O₇ ends, before relaxing and in one cell of its face, in O₂, LuTi at 1.2 Å, O at 2.1 Å, O₃ at 2.5 Å (the cut goes through a plane of O₅, and leaves it partly filled, with O₂)"], "other_endings": ["in the same DFT with Lu₂Ti₂O₇ ending in O, LuTi at 1.2 Å, O at 2.1 Å, O₄ at 2.5 Å (the cut goes through a plane of O₅, and leaves it partly filled, with O), which ranks 0.12 J/m² behind: valence offset +1.04 eV, conduction offset +0.18 eV, dipole +0.19 eV and work of separation 1.32 J/m², with a bare ionisation energy of 7.21 eV for Lu₂Ti₂O₇ and O–Sc nearest across (its joined cell's furthest atom, of O, moved 1.02 Å)"], "bonding": "shortest distance across 2.06 Å (O–Sc, the film's atom first); contacts within 1.17 times their covalent radii and 0.7 Å of both atoms' shortest: O–Sc 4.1 per nm² at 2.06–2.17 Å, Ti–O 2.0 per nm² at 2.08 Å, Lu–O 4.1 per nm² at 2.25–2.30 Å, O–Nb 2.0 per nm² at 2.28 Å", "structure": {"cell_A": [[-4.716, 5.088, 0.0], [-4.919, -5.088, 0.0], [0.0, 0.0, 57.6]], "symbols": "O O Sc Nb O O O O Nb Sc O O O O Sc Nb O O O O Nb Sc O O O O Sc Nb O O O O Nb Sc O O O O Sc Nb O O O O Nb Sc O O O O Sc Nb O O O O Nb Sc O O O O Sc Nb O O O O Nb Sc O O O O Sc Nb O O O O Nb Sc O O O O Sc Nb O O O O Nb Sc O O O O Lu Ti O O O O O Lu Lu Ti Ti O O O O O O O Lu Lu Ti Ti O O O O O O O Lu Lu Ti Ti O O O O O O O Lu Lu Ti Ti O O O O O O O Lu Lu Ti Ti O O O O O O O Lu Lu Ti Ti O O O O O O O Lu Lu Ti Ti O O O O O Lu Ti O O", "substrate_atoms": 96, "positions_from_the_learned_potential_A": [[-8.39, -0.25, 6.74], [-6.12, -2.28, 6.74], [-4.8, 1.28, 7.4], [-7.26, -1.26, 7.8], [-3.46, 2.3, 8.38], [-1.32, 0.25, 8.38], [-6.19, -2.28, 9.52], [-8.31, -0.26, 9.52], [-2.38, 1.28, 10.02], [-4.84, -1.27, 10.71], [-1.13, 0.46, 11.15], [-3.64, 2.09, 11.15], [-8.51, -0.47, 12.4], [-6.0, -2.07, 12.4], [-4.79, 1.27, 12.8], [-7.25, -1.27, 13.56], [-3.42, 2.23, 14.0], [-1.35, 0.31, 14.0], [-6.22, -2.23, 15.19], [-8.29, -0.31, 15.19], [-2.38, 1.27, 15.64], [-4.84, -1.27, 16.4], [-1.13, 0.47, 16.79], [-3.64, 2.07, 16.79], [-8.51, -0.47, 18.08], [-6.0, -2.07, 18.08], [-4.79, 1.27, 18.47], [-7.25, -1.27, 19.23], [-3.42, 2.23, 19.68], [-1.35, 0.31, 19.68], [-6.22, -2.23, 20.87], [-8.29, -0.31, 20.87], [-2.38, 1.27, 21.31], [-4.84, -1.27, 22.07], [-1.13, 0.47, 22.46], [-3.64, 2.07, 22.46], [-8.5, -0.46, 23.66], [-6.01, -2.13, 23.63], [-4.8, 1.3, 24.17], [-7.26, -1.32, 24.77], [-3.52, 2.34, 25.44], [-1.3, 0.23, 25.36], [-6.12, -2.43, 26.26], [-8.25, -0.26, 26.3], [-2.09, 1.12, 27.13], [-4.73, -1.6, 27.43], [-1.02, -0.06, 28.08], [-3.48, 1.9, 28.2], [-3.58, -0.25, 6.74], [-6.02, 2.81, 6.74], [-4.9, -3.81, 7.4], [-2.44, -1.26, 7.8], [-3.56, -2.78, 8.38], [-6.14, 0.25, 8.38], [-6.09, 2.81, 9.52], [-3.5, -0.26, 9.52], [-7.2, 1.28, 10.02], [-4.74, 3.82, 10.71], [-5.95, 0.46, 11.15], [-3.74, -3.0, 11.15], [-3.69, -0.47, 12.4], [-5.9, 3.02, 12.4], [-4.89, -3.82, 12.8], [-2.43, -1.27, 13.56], [-3.52, -2.86, 14.0], [-6.17, 0.31, 14.0], [-6.11, 2.86, 15.19], [-3.47, -0.31, 15.19], [-7.2, 1.27, 15.64], [-4.74, 3.82, 16.4], [-5.95, 0.47, 16.79], [-3.74, -3.02, 16.79], [-3.69, -0.47, 18.08], [-5.9, 3.02, 18.08], [-4.89, -3.82, 18.47], [-2.43, -1.27, 19.23], [-3.52, -2.86, 19.68], [-6.17, 0.31, 19.68], [-6.11, 2.86, 20.87], [-3.47, -0.31, 20.87], [-7.2, 1.27, 21.31], [-4.74, 3.82, 22.07], [-5.95, 0.47, 22.46], [-3.74, -3.02, 22.46], [-3.69, -0.46, 23.75], [-5.92, 3.0, 23.74], [-4.89, -3.82, 24.18], [-2.48, -1.3, 24.9], [-3.61, -2.78, 25.44], [-6.09, 0.18, 25.27], [-6.06, 2.63, 26.47], [-3.33, -0.36, 26.6], [-7.01, 1.06, 27.05], [-4.44, 3.5, 27.3], [-5.82, 0.09, 28.01], [-3.44, -3.07, 28.24], [-3.84, -0.72, 50.8], [-5.96, 1.57, 50.86], [-2.19, -1.83, 49.88], [-4.95, 0.4, 49.92], [-6.04, -0.61, 48.72], [-3.35, -2.87, 48.53], [-5.19, 2.03, 48.55], [-3.45, 0.17, 48.51], [-0.91, -0.48, 48.21], [-4.58, -1.61, 47.39], [-6.94, 0.88, 47.36], [-4.63, 3.21, 47.31], [-2.2, 0.62, 47.32], [-3.24, 2.13, 46.53], [-5.76, -0.4, 46.01], [-8.55, -0.41, 46.27], [-2.95, -0.48, 46.08], [-5.75, -3.36, 46.35], [-5.72, 2.5, 46.07], [-3.39, -2.98, 45.54], [-7.02, -1.71, 44.93], [-4.55, 0.81, 44.81], [-2.16, -1.71, 44.74], [-4.61, -4.22, 44.97], [-0.95, -0.44, 44.03], [-3.31, 2.1, 43.63], [-5.41, -2.97, 43.62], [-6.13, 2.09, 43.62], [-8.18, -0.02, 43.6], [-3.36, -0.85, 43.6], [-5.77, -0.44, 43.21], [-4.49, 3.38, 42.37], [-2.14, 0.83, 42.37], [-4.59, -1.71, 42.37], [-6.95, 0.83, 42.37], [-3.41, -2.99, 41.52], [-0.95, -0.44, 41.11], [-3.77, -0.46, 41.11], [-7.77, -0.43, 41.11], [-5.72, 1.69, 41.13], [-5.82, -2.56, 41.13], [-3.31, 2.1, 40.71], [-2.18, -1.71, 39.87], [-4.64, -4.26, 39.87], [-7.0, -1.71, 39.87], [-4.55, 0.83, 39.87], [-5.77, -0.44, 39.04], [-3.41, -2.98, 38.64], [-5.31, 2.12, 38.63], [-6.23, -3.0, 38.63], [-3.37, -0.02, 38.61], [-8.18, -0.85, 38.61], [-0.95, -0.44, 38.22], [-4.59, -1.71, 37.38], [-6.95, 0.83, 37.38], [-4.49, 3.37, 37.38], [-2.13, 0.83, 37.38], [-3.31, 2.1, 36.53], [-5.77, -0.44, 36.12], [-8.59, -0.46, 36.12], [-2.95, -0.43, 36.12], [-5.82, -3.4, 36.14], [-5.72, 2.52, 36.14], [-3.42, -2.98, 35.72], [-7.08, -1.81, 35.07], [-4.55, 0.87, 34.84], [-2.17, -1.69, 34.78], [-4.6, -4.24, 34.95], [-0.91, -0.38, 34.13], [-3.32, 2.16, 33.74], [-5.42, -2.85, 33.69], [-6.12, 2.14, 33.52], [-7.97, -0.03, 33.72], [-3.37, -0.86, 33.54], [-5.4, -0.11, 32.41], [-4.49, 3.5, 32.38], [-2.13, 0.94, 32.37], [-4.67, -1.86, 32.33], [-7.05, 0.72, 32.32], [-3.35, -2.94, 31.51], [-0.94, -0.3, 31.2], [-7.77, -0.53, 31.2], [-5.96, -2.53, 31.19], [-3.58, 1.98, 31.01], [-4.68, -4.2, 29.8], [-7.5, -2.11, 29.82], [-6.02, -2.71, 28.76], [-8.36, -0.8, 28.9]], "relaxed_positions_A": [[-8.39, -0.25, 6.74], [-6.12, -2.28, 6.74], [-4.8, 1.28, 7.4], [-7.26, -1.26, 7.8], [-3.46, 2.3, 8.38], [-1.32, 0.25, 8.38], [-6.19, -2.28, 9.52], [-8.31, -0.26, 9.52], [-2.38, 1.28, 10.02], [-4.84, -1.27, 10.71], [-1.13, 0.46, 11.15], [-3.64, 2.09, 11.15], [-8.51, -0.47, 12.4], [-6.0, -2.07, 12.4], [-4.79, 1.27, 12.8], [-7.25, -1.27, 13.56], [-3.42, 2.23, 14.0], [-1.35, 0.31, 14.0], [-6.22, -2.23, 15.19], [-8.29, -0.31, 15.19], [-2.38, 1.27, 15.64], [-4.84, -1.27, 16.4], [-1.13, 0.47, 16.79], [-3.64, 2.07, 16.79], [-8.51, -0.47, 18.08], [-6.0, -2.07, 18.08], [-4.79, 1.27, 18.47], [-7.25, -1.27, 19.23], [-3.42, 2.23, 19.68], [-1.35, 0.31, 19.68], [-6.22, -2.23, 20.87], [-8.29, -0.31, 20.87], [-2.38, 1.27, 21.31], [-4.84, -1.27, 22.07], [-1.13, 0.47, 22.46], [-3.64, 2.07, 22.46], [-8.5, -0.46, 23.66], [-6.01, -2.13, 23.64], [-4.8, 1.29, 24.16], [-7.26, -1.32, 24.78], [-3.54, 2.35, 25.45], [-1.3, 0.23, 25.37], [-6.14, -2.42, 26.28], [-8.26, -0.26, 26.31], [-2.09, 1.12, 27.14], [-4.72, -1.6, 27.42], [-1.01, -0.05, 28.1], [-3.48, 1.89, 28.22], [-3.58, -0.25, 6.74], [-6.02, 2.81, 6.74], [-4.9, -3.81, 7.4], [-2.44, -1.26, 7.8], [-3.56, -2.78, 8.38], [-6.14, 0.25, 8.38], [-6.09, 2.81, 9.52], [-3.5, -0.26, 9.52], [-7.2, 1.28, 10.02], [-4.74, 3.82, 10.71], [-5.95, 0.46, 11.15], [-3.74, -3.0, 11.15], [-3.69, -0.47, 12.4], [-5.9, 3.02, 12.4], [-4.89, -3.82, 12.8], [-2.43, -1.27, 13.56], [-3.52, -2.86, 14.0], [-6.17, 0.31, 14.0], [-6.11, 2.86, 15.19], [-3.47, -0.31, 15.19], [-7.2, 1.27, 15.64], [-4.74, 3.82, 16.4], [-5.95, 0.47, 16.79], [-3.74, -3.02, 16.79], [-3.69, -0.47, 18.08], [-5.9, 3.02, 18.08], [-4.89, -3.82, 18.47], [-2.43, -1.27, 19.23], [-3.52, -2.86, 19.68], [-6.17, 0.31, 19.68], [-6.11, 2.86, 20.87], [-3.47, -0.31, 20.87], [-7.2, 1.27, 21.31], [-4.74, 3.82, 22.07], [-5.95, 0.47, 22.46], [-3.74, -3.02, 22.46], [-3.69, -0.46, 23.76], [-5.92, 3.0, 23.75], [-4.89, -3.82, 24.17], [-2.48, -1.3, 24.91], [-3.63, -2.77, 25.46], [-6.1, 0.19, 25.28], [-6.07, 2.63, 26.48], [-3.32, -0.36, 26.62], [-7.01, 1.06, 27.06], [-4.45, 3.5, 27.29], [-5.82, 0.09, 28.02], [-3.45, -3.09, 28.26], [-3.83, -0.72, 50.75], [-5.95, 1.58, 50.82], [-2.18, -1.83, 49.84], [-4.94, 0.4, 49.88], [-6.03, -0.61, 48.67], [-3.35, -2.87, 48.49], [-5.18, 2.04, 48.51], [-3.44, 0.17, 48.47], [-0.9, -0.48, 48.17], [-4.57, -1.61, 47.35], [-6.94, 0.89, 47.32], [-4.62, 3.22, 47.27], [-2.19, 0.62, 47.27], [-3.23, 2.13, 46.49], [-5.75, -0.4, 45.97], [-8.54, -0.4, 46.23], [-2.94, -0.47, 46.03], [-5.74, -3.36, 46.31], [-5.71, 2.5, 46.03], [-3.38, -2.97, 45.5], [-7.01, -1.71, 44.89], [-4.54, 0.82, 44.77], [-2.16, -1.71, 44.7], [-4.6, -4.22, 44.92], [-0.95, -0.44, 43.98], [-3.3, 2.11, 43.59], [-5.4, -2.97, 43.58], [-6.12, 2.09, 43.58], [-8.17, -0.02, 43.56], [-3.35, -0.85, 43.56], [-5.76, -0.44, 43.17], [-4.48, 3.38, 42.32], [-2.13, 0.83, 42.33], [-4.58, -1.71, 42.32], [-6.94, 0.83, 42.33], [-3.4, -2.98, 41.48], [-0.94, -0.44, 41.06], [-3.77, -0.45, 41.07], [-7.76, -0.42, 41.07], [-5.71, 1.69, 41.09], [-5.82, -2.56, 41.09], [-3.3, 2.11, 40.67], [-2.18, -1.71, 39.83], [-4.63, -4.26, 39.83], [-6.99, -1.71, 39.83], [-4.54, 0.84, 39.83], [-5.76, -0.44, 38.99], [-3.4, -2.98, 38.6], [-5.3, 2.12, 38.59], [-6.22, -3.0, 38.59], [-3.36, -0.02, 38.57], [-8.17, -0.85, 38.57], [-0.94, -0.44, 38.18], [-4.58, -1.71, 37.34], [-6.94, 0.83, 37.34], [-4.48, 3.38, 37.34], [-2.12, 0.83, 37.34], [-3.3, 2.11, 36.49], [-5.76, -0.44, 36.07], [-8.58, -0.45, 36.08], [-2.94, -0.42, 36.08], [-5.81, -3.39, 36.1], [-5.71, 2.53, 36.1], [-3.41, -2.98, 35.68], [-7.08, -1.81, 35.04], [-4.55, 0.87, 34.78], [-2.18, -1.69, 34.73], [-4.6, -4.24, 34.89], [-0.9, -0.38, 34.09], [-3.31, 2.17, 33.73], [-5.44, -2.85, 33.67], [-6.1, 2.14, 33.5], [-7.96, -0.04, 33.7], [-3.37, -0.84, 33.52], [-5.4, -0.11, 32.43], [-4.46, 3.51, 32.37], [-2.12, 0.96, 32.35], [-4.69, -1.87, 32.3], [-7.05, 0.71, 32.28], [-3.37, -2.96, 31.5], [-0.91, -0.27, 31.22], [-7.77, -0.53, 31.2], [-5.97, -2.54, 31.18], [-3.58, 1.98, 31.04], [-4.68, -4.2, 29.78], [-7.52, -2.14, 29.78], [-6.02, -2.71, 28.76], [-8.37, -0.8, 28.9]], "largest_force_eV_per_A": 0.069}, "notes_on_the_results": {"warnings": ["Lu₂Ti₂O₇'s bare levels, and so the dipole, are those of its partly filled plane, and may be far from a real surface's. So may the line-up, where the crystals hardly bond."]}, "run_times": ["structure search with the learned potential PET-MAD and D3 (184 atoms): 431 s on 16 vCPUs (AMD EPYC).", "r²SCAN+rVV10 potentials and edges of a bulk crystal in our DFT code (12 atoms): 5 s on 16 vCPUs (AMD EPYC).", "HSE06 band edges of a bulk crystal in our DFT code (12 atoms): 7 s on 16 vCPUs (AMD EPYC).", "r²SCAN+rVV10 potentials and edges of a bulk crystal in our DFT code (22 atoms): 30 s on 16 vCPUs (AMD EPYC).", "HSE06 band edges of a bulk crystal in our DFT code (22 atoms): 35 s on 60 vCPUs (AMD EPYC).", "r²SCAN+rVV10 relaxation of a slab in our DFT code, 4 runs (88 to 184 atoms): 306 to 4,355 s each on 16 vCPUs (Intel Xeon).", "r²SCAN+rVV10 single point of a slab in our DFT code, 4 runs (88 to 184 atoms): 182 to 3,088 s each on 16 vCPUs (AMD EPYC, Intel Xeon).", "r²SCAN+rVV10 relaxation of a slab in our DFT code (96 atoms): 42 s on 16 vCPUs (Intel Xeon).", "r²SCAN+rVV10 single point of a slab in our DFT code (96 atoms): 91 s on 16 vCPUs (Intel Xeon)."]}